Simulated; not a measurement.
{"material": "Rh2CuSn", "structure_type": "space group Fm-3m", "space_group": "Fm-3m (225)", "method": "Plane-wave PAW DFT, on a perfect, fully ordered crystal. r²SCAN, PBEsol and RPBE each relaxed it at 0 K within its space group, and searched its primitive cell for a lower electronic or magnetic state. Each keeps its own lattice. The main method is r²SCAN, whose lattice and moments any further method takes, with no such search. Spin–orbit coupling is left out unless it's named. The values are thermal means at 295 K over the interpolated bands' Fermi surface, of both spins. ρλ is the resistivity times the mean free path if every state has the same path, and at equal specularity and reflection a lower one usually means that walls and grain boundaries cost less. Its mean is that of the mean conductivity. The ballistic conductance is per area of the named plane. Sheets are counted in the double-zone scheme where the space group sticks bands together. These values have no lab check of their own.", "conventional_cell_by_method": {"r²SCAN": {"a_A": 6.1543}, "PBEsol": {"a_A": 6.1275}, "RPBE": {"a_A": 6.2627}}, "primitive_cell_in_r²SCAN": {"vectors_A": [[0.0, 3.0772, 3.0772], [3.0772, 0.0, 3.0772], [3.0772, 3.0772, 0.0]], "fractional_sites": [["Rh", 0.25, 0.25, 0.25], ["Rh", 0.75, 0.75, 0.75], ["Cu", 0.0, 0.0, 0.0], ["Sn", 0.5, 0.5, 0.5]]}, "by_method": {"r²SCAN": {"rho_lambda_1e-16_ohm_m2": 13.5, "ballistic_conductance_1e15_S_m2": {"(001)": 0.586, "(110)": 0.538, "(111)": 0.556, "mean over all planes": 0.557}, "area_of_both_spins_per_A2": 22.7, "mean_speed_1e5_m_s": 7.15, "states_per_eV_and_atom": 0.4}, "PBEsol": {"rho_lambda_1e-16_ohm_m2": 13.5, "ballistic_conductance_1e15_S_m2": {"(001)": 0.586, "(110)": 0.536, "(111)": 0.556, "mean over all planes": 0.557}, "area_of_both_spins_per_A2": 22.7, "mean_speed_1e5_m_s": 6.88, "states_per_eV_and_atom": 0.414}, "RPBE": {"rho_lambda_1e-16_ohm_m2": 14.1, "ballistic_conductance_1e15_S_m2": {"(001)": 0.559, "(110)": 0.51, "(111)": 0.529, "mean over all planes": 0.53}, "area_of_both_spins_per_A2": 21.6, "mean_speed_1e5_m_s": 6.52, "states_per_eV_and_atom": 0.456}, "r²SCAN with spin–orbit coupling": {"rho_lambda_1e-16_ohm_m2": 13.6, "ballistic_conductance_1e15_S_m2": {"(001)": 0.58, "(110)": 0.531, "(111)": 0.55, "mean over all planes": 0.551}, "area_of_both_spins_per_A2": 22.5, "mean_speed_1e5_m_s": 7.07, "states_per_eV_and_atom": 0.401}, "LAK": {"rho_lambda_1e-16_ohm_m2": 13.4, "ballistic_conductance_1e15_S_m2": {"(001)": 0.588, "(110)": 0.54, "(111)": 0.559, "mean over all planes": 0.56}, "area_of_both_spins_per_A2": 22.8, "mean_speed_1e5_m_s": 7.21, "states_per_eV_and_atom": 0.394}, "TASK": {"rho_lambda_1e-16_ohm_m2": 13.7, "ballistic_conductance_1e15_S_m2": {"(001)": 0.578, "(110)": 0.527, "(111)": 0.546, "mean over all planes": 0.547}, "area_of_both_spins_per_A2": 22.3, "mean_speed_1e5_m_s": 7.66, "states_per_eV_and_atom": 0.383}, "HSE06": {"rho_lambda_1e-16_ohm_m2": 13.1, "ballistic_conductance_1e15_S_m2": {"(001)": 0.597, "(110)": 0.556, "(111)": 0.573, "mean over all planes": 0.574}, "area_of_both_spins_per_A2": 23.4, "mean_speed_1e5_m_s": 8.93, "states_per_eV_and_atom": 0.308}}, "mean_rho_lambda": {"range_across_methods_as_percent_of_their_mean": 7.9, "over_copper's_in_the_same_functional": {"r²SCAN": 2.05, "PBEsol": 2.07, "RPBE": 2.04, "r²SCAN with spin–orbit coupling": 2.07, "LAK": 2.03, "TASK": 2.08, "HSE06": 1.99}}, "sheets_in_r²SCAN_at_0_K_with_at_least_1_percent_of_the_area": [{"copies": 1, "form": "closed, around holes", "percent_of_the_area": 71.0, "mean_speed_1e5_m_s": 8.95}, {"copies": 1, "form": "closed, around holes", "percent_of_the_area": 26.0, "mean_speed_1e5_m_s": 2.57}, {"copies": 1, "form": "closed, around holes", "percent_of_the_area": 3.1, "mean_speed_1e5_m_s": 2.43}], "percent_of_the_projected_states_within_0.1_eV_of_the_Fermi_level_in_r²SCAN": {"Rh s": 3, "Rh p": 1, "Rh d": 77, "Cu s": 1, "Cu p": 1, "Cu d": 10, "Sn s": 1, "Sn p": 6}, "run_times": ["r²SCAN relaxation of the crystal, with a search for lower electronic states, in the DFT code (4 atoms): 44 s on 32 vCPUs (AMD EPYC 9755).", "PBEsol relaxation of the crystal, with a search for lower electronic states, in the DFT code (4 atoms): 58 s on 32 vCPUs (Intel Xeon).", "RPBE relaxation of the crystal, with a search for lower electronic states, in the DFT code (4 atoms): 16 s on 32 vCPUs (AMD EPYC).", "r²SCAN Fermi surface, in the DFT code (4 atoms): 6 s on 16 vCPUs (AMD EPYC 9R45).", "PBEsol Fermi surface, in the DFT code (4 atoms): 4 s on 16 vCPUs (AMD EPYC 9R45).", "RPBE Fermi surface, in the DFT code (4 atoms): 8 s on 16 vCPUs (Intel Xeon 6975P-C).", "r²SCAN with spin–orbit coupling Fermi surface, in the DFT code (4 atoms): 21 s on 16 vCPUs (Intel Xeon 6975P-C).", "LAK Fermi surface, in the DFT code (4 atoms): 10 s on 16 vCPUs (AMD EPYC).", "TASK Fermi surface, in the DFT code (4 atoms): 11 s on 16 vCPUs (Intel Xeon).", "HSE06 Fermi surface, in the DFT code (4 atoms): 34 s on 16 vCPUs (Intel Xeon)."]}